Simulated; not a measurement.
{"formula": "LaPtAuSi2", "space_group": "P4/nmm", "property": "orbital make-up of the electronic states", "method": {"name": "r²SCAN, with Löwdin's projections of the states", "program": "our DFT code", "known_error": "In our tests on 61 crystals, our DFT code and VASP agreed within 0.05 eV on a centre and 1 point on a share nine times in ten, but another choice of orbitals often changes a share by 10 to 60% of itself, and typically moves a centre by 0.1 eV, or by 0.3 for an early metal's d and 0.7 for a metal's p."}, "notes": ["Our DFT code projects the states on free atoms' orbitals, made orthogonal by Löwdin's method, and our own script averages over energy, so counts and shares are approximate.", "A shell's centre is the mean energy of the middle 80% of its filled states, over all its element's atoms, and its marks are the means around their 10% and 90% points. Its count includes its share of the bonds, so a formally empty shell has one too.", "Energies are from the Fermi level, and states are counted down to −12 eV, or −17 for La 5d and Si 3p. A shell may have gaps between its marks, so its centre is a mean and needn't be a level. Weight in a distant band can pull a mark far out, and the centre too.", "Densities of states are of both spins, and are converged to about 5%, except beside narrow peaks and in dips. Those at the Fermi level are averaged over about 0.1 eV, so beside a steep edge they take in its tail.", "The rest of the states lies in shells that aren't named, such as most elements' outer s, or in no orbital, as between the atoms. Most metals' empty p shells aren't projected on, so their neighbours' counts and shares take in part of that weight.", "The d shell of La is wide enough to take in part of the neighbours' states, so its weight in the filled states and at the Fermi level can be too high.", "The f shell of La is empty in the free atom, so its count is mixed in from other states, and its weight in the filled states and at the Fermi level depends much on the projection.", "These states are calculated without spin–orbit coupling, which would split Au 5d and Pt 5d."], "structure": {"origin_choice": 2, "cell": {"a": 4.34, "c": 10.044}, "sites": [["La", "2c", 0.25, 0.25, 0.2571], ["Pt", "2c", 0.25, 0.25, 0.6142], ["Au", "2a", 0.75, 0.25, 0], ["Si", "2b", 0.75, 0.25, 0.5], ["Si", "2c", 0.25, 0.25, 0.8564]], "relaxed_in": "r²SCAN", "starting_structure": "a guess, made by putting other elements into another crystal's structure, and relaxing or resizing it with learned potentials"}, "values": {"filled_shells": {"La 5d": {"electrons_per_atom": 2.3, "centre_eV": -2.88, "lower_mark_eV": -8.2, "upper_mark_eV": -0.4}, "La 4f": {"electrons_per_atom": 0.2, "centre_eV": -2.16, "lower_mark_eV": -6.1, "upper_mark_eV": -0.2}, "Pt 5d": {"electrons_per_atom": 8.9, "centre_eV": -4.53, "lower_mark_eV": -6.5, "upper_mark_eV": -2.5}, "Au 5d": {"electrons_per_atom": 9.5, "centre_eV": -5.29, "lower_mark_eV": -6.7, "upper_mark_eV": -3.4}, "Si 3p": {"electrons_per_atom": 2.9, "centre_eV": -3.68, "lower_mark_eV": -7.1, "upper_mark_eV": -0.7}}, "states_at_the_fermi_level_per_eV_per_atom": 0.29, "mean_states_per_eV_per_atom_in_ranges_from_the_fermi_level": {"−1.5 to 0 eV": 0.48, "−0.3 to 0 eV": 0.33, "0 to 0.3 eV": 0.3, "0 to 1.5 eV": 0.26}, "shares_at_the_fermi_level_percent": {"Si 3p": 35, "La 5d": 29, "Pt 5d": 9, "Au 5d": 6, "La 4f": 6, "the rest": 15}, "states_at_the_fermi_level_per_eV_per_atom_of_its_element": {"La 5d": 0.42, "La 4f": 0.083, "Pt 5d": 0.13, "Au 5d": 0.09, "Si 3p": 0.26}}, "ground_state": {"method": "r²SCAN", "program": "our DFT code", "energy_above_hull_meV_per_atom": 0, "magnetic_order": "none"}, "notes_on_the_results": {"notes": ["Within 1.5 eV of the Fermi level the density of states, per eV and atom and averaged over about 0.1 eV, is highest (0.70) at the lower end of that range. Within 1.5 eV of the Fermi level it is lowest (0.19) at +1.15 eV."]}, "run_times": {"this_property": ["Our DFT code, r²SCAN single point with density of states (10 atoms, 256 k-points, 1,575-point k-mesh for the density of states): 13 s on 16 vCPUs (AMD EPYC)."]}}